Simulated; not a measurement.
{"series": "Single impacts of Ar at 50 eV on amorphous SiO₂ with 1.4 free OH per nm², aimed at point 2 of an evenly scattered sequence", "what_changes": "the angle from the normal", "about": "These values are gathered from the members' own records, and the series may have further members that aren't given here. A pair of members is compared in the methods that have both. The methods disagree on it if two put it in opposite orders, each by more than any stated margin, and it's otherwise too close to tell if one is within that margin. Signs are counted likewise. A percentage is null where the mean size is within the margin. Agreement between methods doesn't show that they're right.", "quantities": [{"quantity": "the projectile's greatest depth beneath the host's highest atom, in Å", "methods_and_checks": ["Each value is from one trajectory of a neutral atom into a slab at rest, by Born–Oppenheimer dynamics in VASP in the functional that is named. It hasn't been checked against measurements."], "members": [{"member": "0°", "note": "It goes right through the slab. Its own record lists a doubt."}, {"member": "30°", "note": "It goes right through the slab. Its own record lists a doubt."}, {"member": "55°", "note": "In r²SCAN it was still inside the slab, and might yet have gone deeper. The run in r²SCAN was stopped early, at 216 fs. Its own record lists a doubt.", "r²SCAN": 4.35}, {"member": "75°", "note": "Its own record lists a doubt.", "r²SCAN": -0.82}]}, {"quantity": "the greatest kinetic energy of any of the slab's atoms, in eV", "methods_and_checks": ["Each value is from one trajectory of a neutral atom into a slab at rest, by Born–Oppenheimer dynamics in VASP in the functional that is named. It hasn't been checked against measurements."], "members": [{"member": "0°", "note": "Its own record lists a doubt.", "r²SCAN": 11.92}, {"member": "30°", "note": "Its own record lists a doubt.", "r²SCAN": 8.62}, {"member": "55°", "note": "The run in r²SCAN was stopped early, at 216 fs. Its own record lists a doubt.", "r²SCAN": 15.23}, {"member": "75°", "note": "Its own record lists a doubt.", "r²SCAN": 3.28}]}, {"quantity": "the potential energy at the step with the greatest force on the projectile, in eV", "methods_and_checks": ["Single points in VASP on structures from one r²SCAN trajectory for each member, counted from the slab at rest and the projectile far away. All the methods share those structures, and what an impact leaves is partly chance, so their agreement doesn't make a jump between members a trend. No such energy has been checked against a measurement."], "members": [{"member": "0°", "note": "Its own record lists a doubt.", "r²SCAN": 24.21, "r²SCAN+rVV10": 24.0, "PBEsol": 23.03, "RPBE": 24.85}, {"member": "30°", "note": "Its own record lists a doubt.", "r²SCAN": 19.56, "r²SCAN+rVV10": 19.37, "PBEsol": 18.14, "RPBE": 19.3}, {"member": "55°", "note": "The run in r²SCAN was stopped early, at 216 fs. Its own record lists a doubt.", "r²SCAN": 11.86, "r²SCAN+rVV10": 11.73, "PBEsol": 11.22, "RPBE": 12.32}, {"member": "75°", "note": "Its own record lists a doubt.", "r²SCAN": 5.33, "r²SCAN+rVV10": 5.23, "PBEsol": 4.97, "RPBE": 5.69}], "agreement": {"margin": 0.2, "all methods": {"on_each_member's_sign": {"agree": 4, "disagree": 0}, "on_each_pair's_order": {"agree": 6, "disagree": 0}}, "r²SCAN+rVV10 against r²SCAN": {"on_each_member's_sign": {"agree": 4, "disagree": 0}, "on_each_pair's_order": {"agree": 6, "disagree": 0}, "mean_difference": -0.157, "mean_absolute_difference_as_percent_of_the_mean_size": 1.0, "mean_absolute_difference_in_changes_between_members_as_percent_of_their_mean_size": 0.6}, "PBEsol against r²SCAN": {"on_each_member's_sign": {"agree": 4, "disagree": 0}, "on_each_pair's_order": {"agree": 6, "disagree": 0}, "mean_difference": -0.9, "mean_absolute_difference_as_percent_of_the_mean_size": 5.9, "mean_absolute_difference_in_changes_between_members_as_percent_of_their_mean_size": 5.8}, "RPBE against r²SCAN": {"on_each_member's_sign": {"agree": 4, "disagree": 0}, "on_each_pair's_order": {"agree": 6, "disagree": 0}, "mean_difference": 0.3, "mean_absolute_difference_as_percent_of_the_mean_size": 2.8, "mean_absolute_difference_in_changes_between_members_as_percent_of_their_mean_size": 4.4}}}]}